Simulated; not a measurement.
{"formula": "MgTe2F10", "space_group": "Ibam", "property": "Bader charges", "method": {"name": "r²SCAN+rVV10, with Bader's analysis of the density", "program": "our DFT code", "known_error": "In our tests on over 100 crystals, our DFT code's and VASP's mean charges of an element differed by 0.01 e in the median, and by about 0.3 e at most, in perchlorates, where our DFT code's match a calculation with all the electrons."}, "notes": ["Sites are numbered by element in the order of the structure's list, and are given only where an element's atoms differ by 0.05 e or more.", "A Bader charge is not an oxidation state: in a salt it's usually smaller, and in an alloy it also counts how the atoms share the space.", "Our own script averages the atoms' charges, and gives any maximum of the density on a bond between two like atoms of a non-metal or metalloid to those atoms.", "The values leave out spin–orbit coupling.", "The remaining notes are on the crystal's structure and ground state.", "The gap of a halide in r²SCAN+rVV10 is typically 25 to 35% too narrow, by our tests."], "values": {"mean_charges_e": {"Mg": 1.81, "Te": 2.8, "F": -0.74}, "charges_of_unlike_sites_e": {"F1": -0.71, "F2": -0.71, "F3": -0.79}, "mean_basin_volumes_Å3": {"Mg": 5.2, "Te": 15.3, "F": 14.0}}, "structure": {"cell": {"a": 4.365, "b": 17.076, "c": 9.415}, "sites": [["Mg", "4a", 0, 0, 0.25], ["Te", "8j", 0.0717, 0.3521, 0], ["F", "8j", 0.2245, 0.5674, 0], ["F", "16k", 0.2052, 0.3075, 0.364], ["F", "16k", 0.2354, 0.429, 0.1554]], "relaxed_in": "r²SCAN+rVV10", "starting_structure": "a guess, made by putting other elements into another crystal's structure, and relaxing or resizing it with learned potentials"}, "ground_state": {"method": "r²SCAN+rVV10", "program": "our DFT code", "energy_above_hull_meV_per_atom": 55, "magnetic_order": "none"}, "notes_on_the_results": {"notes": ["The remaining notes are on the crystal's structure and ground state.", "The crystal's relaxation began in space group C2/c with 26 atoms in the primitive cell, and ended within 0.03 Å of the higher symmetry of space group Ibam."]}, "run_times": {"this_property": ["Our DFT code, r²SCAN+rVV10 single point with Bader charges (26 atoms, 135 k-points): 24 s on 16 vCPUs (AMD EPYC)."]}}